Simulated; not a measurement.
{"film": "amorphous Ga–Zn oxide (Ga:Zn = 1:1)", "defect": "two H in an oxygen vacancy", "series": "Pairs of H in oxygen vacancies in amorphous Ga–Zn oxide (Ga:Zn = 1:1), from site to site", "method": "Plane-wave PAW DFT in our DFT code, at the one k-point (¼, ¼, ¼) and at the film's own fixed lattice. r²SCAN found the structures, with the middle of a smooth cutoff at 330 eV in the searches and then at 540 eV. HSE06, DD-PBE0 and HISS are single points at those structures, at 510 eV. DD-PBE0 has 1/ε∞ = 0.306 of exact exchange, by the film's calculated ε∞, and HISS is a double range-separated hybrid. An even number of electrons was relaxed without spin, and then tested for a lower magnetic state in r²SCAN, but in the hybrids only at saddles with a narrow gap. \"HSE06, relaxed\" is no single point, but has each structure converged again in HSE06. At each charge DFT relaxed starting structures about the site, and for a full shell that stayed there a learned potential proposed more. The lowest form at the site was taken, which needn't be the lowest in the cell. Where hops were searched, it then settled, step by step, into any lower minimum that it reaches with its electrons kept, either over less than 0.2 eV or, if that minimum is no hop away, by a way no higher than its lowest hop. Values are for the settled form unless they say otherwise. At charge 0 only forms with both H on metals were searched, and others may lie lower. At +2, which was searched less widely, the pair is H₂, or one H on metal with a hydroxyl near it. A hop moves an O or H by over 1.5 Å to another site, or changes what an H is bonded to. It keeps any trapped electrons at every minimum and saddle on its way, and in r²SCAN has a barrier back of at least 0.15 eV. Its barrier is r²SCAN's highest saddle over the start, with no zero-point energy or correction for images. Where it has several, those within 0.1 eV of that one were tested too, and some lower ones, as where its prefactor is large. Its rate adds the waiting time over any of them that lengthens the wait by a quarter or more in some method. An untested one may still be the slowest. A rate is along that one way, and counts no time in any minimum but the start. A hop's end may fall further. A single hop may be undone, so these aren't the activation energies of diffusion. Climbing-image nudged elastic bands (NEBs) ran towards the likeliest neighbouring minima. A saddle was sought at each hump, and any that converged was relaxed down both sides, until saddles, or NEBs with no hump, joined the two ends, or a few rounds had run. The lowest hops found are given, with each sort of end in turn. Rates are from harmonic transition-state theory with quantum modes and no thermal expansion, times Skodje and Truhlar's tunnelling factor for a parabolic barrier. A prefactor is one saddle's rate divided by exp(−barrier/kT), so it includes the zero-point energy, which the barrier leaves out. Every method's rate has r²SCAN's prefactor, in which any other mode within 15 cm⁻¹ of zero counts as 15. The modes are the whole cell's, at the lower cutoff. Structures and charges are r²SCAN's. In, Ga and Zn count as bonded to O within 2.65, 2.35 and 2.5 Å, and to H within 2.45, 2.2 and 2.25. A bond to O is broken or made if it passes that by 0.15 Å on both sides. Coordinates are in Å from the O, the vacant site, the H or the middle of two H.", "film's_making": "The film is modelled by 8 cubic, periodic and stoichiometric cells of 162 atoms, with no surface and no hydrogen of their own. A learned potential cooled each from a melt, at 10 K/ps from 1,900 to 700 K, at no pressure. r²SCAN relaxed the cells to zero pressure, though a cube keeps a shear stress of about 1 GPa, and aged them: it put a vacancy (neutral, and +2) or a proton at each O, or a hydride beside each metal atom, relaxed, undid that and relaxed again, and kept any form that was over 0.04 eV lower with no O–O or metal–metal bond. A wider search can still find lower ones. A sputtered or ALD film isn't made so, and its structure may differ.", "known_errors": "At 34 sites r²SCAN's search was repeated with twice the effort and another seed. Of their 50 lowest barriers, 37 stayed within 0.05 eV. The rest moved by a median of 24%, and three several-fold, mostly as the defect began in another form. At the full cutoff and with opposite finite differences, 12 hops' r²SCAN prefactors moved by 0.08 of a decade (root mean square; 20%), but the harmonic approximation itself wasn't tested. Converged again in cells eight times as large, in r²SCAN at the lower cutoff, 61 barriers moved by 0.10 eV (root mean square; 12% of their mean), and most where the defect rearranges the film widely. Nine more had saddles whose filled level lay over r²SCAN's conduction edge or within 0.3 eV of it, and at least four of those ionised. Even with their electrons kept at the defect, the nine fell by 25% on average (17% in HSE06 at those structures), and two by over 75%. At the same structures, 31 r²SCAN barriers differed in VASP by 0.05 eV (root mean square; 6%). Against the RPA at the same structures, 36 barriers of defects with H were on average 12% lower in r²SCAN, and 7 to 8% in HSE06 and DD-PBE0, while HISS's scattered by 12%. For 24 of bare vacancies, the root mean square difference was 5% in HSE06 and DD-PBE0, 10% in r²SCAN and 14% in HISS.", "lab_check": "We found no measured barrier or rate that is known to be this defect's, so these values are unchecked. Models of films' anneals and transistors' drift that were built on like calculations have missed their tests against measurements.", "cell": {"atoms": "Ga36 Zn36 O90", "side_Å": 12.69, "film's_density_g/cm³": 5.17}, "site": "cell 7, site 116 (Ga2Zn), an O that was chosen at random, apart from its cell's others", "charges": [{"charge": "0", "start": {"vacant_O_site_in_the_perfect_film": {"its_metals_(and_how_many_O_each_has)": "Ga at 1.83 Å (5 O), Ga at 1.84 Å (4 O), Zn at 1.98 Å (4 O)", "Bader_charge_e": -1.32, "electron's_potential_energy_over_the_mean_at_O_eV": -0.26}, "hydrogen_is": "two H on metals", "hydrogen": [{"nearest_O_Å": 2.661, "its_metals": "Ga at 1.54 Å (3 O)", "other_H_Å": 2.196, "Bader_charge_e": -0.4}, {"nearest_O_Å": 2.737, "its_metals": "Ga at 1.59 Å (4 O), Zn at 1.81 Å (3 O)", "other_H_Å": 2.196, "Bader_charge_e": -0.44}]}, "search": "61 relaxations at neighbouring places, 36 NEBs and 43 saddles", "ionising": "It can give electrons to the conduction band, as it becomes one H on metal and a hydroxyl. In r²SCAN the lowest such way found has its top 1.15 eV over the start. That is only an upper bound, and has no rate, since the band lies well over its true edge at this k-point.", "hops": [{"hop": "H moves among the metals", "saddles_on_the_way": 2, "H_moves_Å": [1.24, 3.73], "film's_change": {"furthest_move": "O by 0.58 Å", "move_over_0.5_Å": "2 O and 1 Zn", "bonds_broken": "2 Zn–O"}, "saddle": {"its_unstable_mode_moves_most": "H", "hydrogen": [{"nearest_O_Å": 2.755, "its_metals": "Ga at 1.69 Å (3 O), Ga at 1.89 Å (3 O)", "other_H_Å": 2.799, "Bader_charge_e": -0.45}, {"nearest_O_Å": 2.273, "its_metals": "Ga at 1.72 Å (4 O)", "other_H_Å": 2.799, "Bader_charge_e": -0.44}], "atoms_within_3.5_Å_of_the_moving_H_xyz": "H 0.00 0.00 0.00; Ga 0.48 -1.62 0.27; Ga -1.30 0.20 1.84; O 0.30 -0.86 2.08; O -0.84 -2.13 -0.96; H -2.61 0.79 0.62; O -1.66 0.42 -2.30; O 1.29 -0.32 -2.60; O -0.48 1.74 2.41; Zn 1.27 0.88 2.66; O 1.91 -2.32 -0.92; Zn -2.39 -1.22 -1.66; O 2.33 1.69 1.31; Zn 2.70 0.74 -1.81; Zn 1.56 3.03 0.18; Ga -0.22 0.25 -3.46", "imaginary_wavenumber_cm⁻¹": 439}, "end": {"hydrogen_is": "two H on metals", "hydrogen": [{"nearest_O_Å": 2.802, "its_metals": "Ga at 1.70 Å (3 O), Ga at 1.88 Å (4 O)", "other_H_Å": 4.33, "Bader_charge_e": -0.47}, {"nearest_O_Å": 2.542, "its_metals": "Ga at 1.57 Å (4 O)", "other_H_Å": 4.33, "Bader_charge_e": -0.42}]}, "end_over_the_start_eV": {"r²SCAN": 0.1, "HSE06": 0.1, "DD-PBE0": 0.08, "HISS": 0.1, "HSE06, relaxed": 0.1}, "barrier_eV": {"r²SCAN": 1.1, "HSE06": 1.14, "DD-PBE0": 1.17, "HISS": 1.26, "HSE06, relaxed": 1.15}, "barrier's_range_across_methods": {"eV": 0.16, "percent_of_their_mean": 13}, "zero-point_change_eV": -0.08, "rates": {"100 °C": {"prefactor_THz": 86.0, "log10_of_the_rate_per_second": {"r²SCAN": -0.9, "HSE06": -1.5, "DD-PBE0": -1.8, "HISS": -3.0, "HSE06, relaxed": -1.5}, "range_in_decades": 2.1, "H's_rate_over_D's": 2.3}, "250 °C": {"prefactor_THz": 47.0, "log10_of_the_rate_per_second": {"r²SCAN": 3.1, "HSE06": 2.7, "DD-PBE0": 2.4, "HISS": 1.6, "HSE06, relaxed": 2.6}, "range_in_decades": 1.5, "H's_rate_over_D's": 1.9}, "400 °C": {"prefactor_THz": 35.0, "log10_of_the_rate_per_second": {"r²SCAN": 5.3, "HSE06": 5.0, "DD-PBE0": 4.8, "HISS": 4.1, "HSE06, relaxed": 5.0}, "range_in_decades": 1.2, "H's_rate_over_D's": 1.7}}}, {"hop": "from two H on metals to one H on metal and a hydroxyl", "saddles_on_the_way": 1, "H_moves_Å": [0.24, 2.06], "film's_change": {"furthest_move": "Zn by 0.60 Å", "move_over_0.5_Å": "1 Zn and 1 Ga"}, "saddle": {"its_unstable_mode_moves_most": "H", "hydrogen": [{"nearest_O_Å": 2.682, "its_metals": "Ga at 1.57 Å (3 O), Ga at 2.00 Å (3 O)", "other_H_Å": 2.884, "Bader_charge_e": -0.44}, {"nearest_O_Å": 1.359, "next_O_Å": 2.49, "between_those_O_Å": 2.96, "nearest_O's_metals": "Ga at 1.84 Å (4 O), Zn at 2.06 Å (4 O), Zn at 2.08 Å (4 O)", "its_metals": "Ga at 1.73 Å (3 O), Zn at 2.16 Å (3 O)", "other_H_Å": 2.884, "Bader_charge_e": 0.06}], "atoms_within_3.5_Å_of_the_moving_H_xyz": "H 0.00 0.00 0.00; O 1.14 -0.41 0.61; Ga -1.20 0.94 0.83; Zn -1.32 -0.26 -1.69; Ga 1.57 -1.60 -0.72; O 0.16 -1.59 -1.91; O -1.40 -0.56 2.09; O 0.14 2.07 1.56; Zn 0.57 -1.05 2.48; Zn 1.91 1.30 1.53; H -1.86 2.11 -0.65; O -1.92 -2.66 -0.44; Zn -1.55 -2.52 1.48; O -0.83 0.98 -3.15", "imaginary_wavenumber_cm⁻¹": 1236}, "end": {"hydrogen_is": "one H on metal and a hydroxyl", "hydrogen": [{"nearest_O_Å": 2.603, "its_metals": "Ga at 1.56 Å (3 O)", "other_H_Å": 3.573, "Bader_charge_e": -0.42}, {"nearest_O_Å": 0.985, "next_O_Å": 2.42, "between_those_O_Å": 2.84, "nearest_O's_metals": "Ga at 1.88 Å (4 O), Zn at 2.14 Å (4 O), Zn at 2.20 Å (4 O)", "other_H_Å": 3.573, "Bader_charge_e": 0.52}], "trapped_electrons": {"of_the_highest_filled_level": "Ga with 3 O has 20% (and gains 0.88 e), Zn with 3 O has 16% (and gains 0.35 e)", "closest_of_those_metals": "Ga–Zn at 2.56 Å, against 3.38 in the perfect film"}}, "end_over_the_start_eV": {"r²SCAN": 1.0, "HSE06": 0.96, "DD-PBE0": 1.02, "HISS": 1.14, "HSE06, relaxed": 0.96}, "barrier_eV": {"r²SCAN": 1.53, "HSE06": 1.57, "DD-PBE0": 1.65, "HISS": 1.79, "HSE06, relaxed": 1.57}, "barrier's_range_across_methods": {"eV": 0.26, "percent_of_their_mean": 16}, "zero-point_change_eV": -0.08, "rates": {"100 °C": {"prefactor_THz": 540.0, "log10_of_the_rate_per_second": {"r²SCAN": -5.9, "HSE06": -6.4, "DD-PBE0": -7.5, "HISS": -9.5, "HSE06, relaxed": -6.4}, "range_in_decades": 3.5, "H's_rate_over_D's": 3.5}, "250 °C": {"prefactor_THz": 190.0, "log10_of_the_rate_per_second": {"r²SCAN": -0.5, "HSE06": -0.8, "DD-PBE0": -1.6, "HISS": -3.0, "HSE06, relaxed": -0.8}, "range_in_decades": 2.5, "H's_rate_over_D's": 2.1}, "400 °C": {"prefactor_THz": 130.0, "log10_of_the_rate_per_second": {"r²SCAN": 2.6, "HSE06": 2.4, "DD-PBE0": 1.8, "HISS": 0.7, "HSE06, relaxed": 2.4}, "range_in_decades": 2.0, "H's_rate_over_D's": 1.8}}}, {"hop": "from two H on metals to H₂", "saddles_on_the_way": 3, "H_moves_Å": [2.14, 2.8], "film's_change": {"furthest_move": "Ga by 0.66 Å", "move_over_0.5_Å": "1 Ga and 1 O"}, "saddle": {"its_unstable_mode_moves_most": "H", "hydrogen": [{"nearest_O_Å": 2.697, "its_metals": "Ga at 1.76 Å (3 O)", "other_H_Å": 1.304, "Bader_charge_e": -0.23}, {"nearest_O_Å": 2.753, "its_metals": "Zn at 1.68 Å (3 O)", "other_H_Å": 1.304, "Bader_charge_e": -0.32}], "atoms_within_3.5_Å_of_the_moving_H_xyz": "H 0.00 0.00 0.00; H 1.17 0.47 -0.35; Ga -0.12 -0.70 1.62; Ga -2.17 0.47 -0.15; O 1.16 0.38 2.40; O 0.06 -0.87 -2.70; Zn 2.65 1.27 -0.41; O -2.10 2.02 0.86; O 1.89 -1.98 1.33; O -2.34 0.64 -1.97; O -1.48 0.08 2.80; Zn -0.68 -2.45 -1.97; Ga -0.89 0.64 -3.11; O -0.53 -2.27 2.60", "imaginary_wavenumber_cm⁻¹": 1102}, "end": {"hydrogen_is": "H₂", "hydrogen": [{"nearest_O_Å": 2.394, "other_H_Å": 0.747, "Bader_charge_e": -0.03}, {"nearest_O_Å": 2.401, "other_H_Å": 0.747, "Bader_charge_e": 0.01}], "trapped_electrons": {"in_a_bond_whose_level_is_mixed_with_r²SCAN's_highest_valence_state,_or_lies_under_it": "Ga with 3 O (and gains 0.70 e), Ga with 3 O (and gains 0.59 e)", "closest_of_those_metals": "Ga–Ga at 2.53 Å, against 3.22 in the perfect film"}}, "end_over_the_start_eV": {"r²SCAN": -0.13, "HSE06": -0.13, "DD-PBE0": -0.11, "HISS": -0.1, "HSE06, relaxed": -0.13}, "barrier_eV": {"r²SCAN": 1.63, "HSE06": 1.71, "DD-PBE0": 1.79, "HISS": 1.88, "HSE06, relaxed": 1.71}, "barrier's_range_across_methods": {"eV": 0.26, "percent_of_their_mean": 15}, "zero-point_change_eV": -0.12, "rates": {"100 °C": {"prefactor_THz": 5900.0, "log10_of_the_rate_per_second": {"r²SCAN": -6.2, "HSE06": -7.4, "DD-PBE0": -8.4, "HISS": -9.7, "HSE06, relaxed": -7.4}, "range_in_decades": 3.4, "H's_rate_over_D's": 4.9}, "250 °C": {"prefactor_THz": 1800.0, "log10_of_the_rate_per_second": {"r²SCAN": -0.4, "HSE06": -1.3, "DD-PBE0": -2.0, "HISS": -2.9, "HSE06, relaxed": -1.3}, "range_in_decades": 2.5, "H's_rate_over_D's": 2.8}, "400 °C": {"prefactor_THz": 1000.0, "log10_of_the_rate_per_second": {"r²SCAN": 2.8, "HSE06": 2.2, "DD-PBE0": 1.6, "HISS": 0.9, "HSE06, relaxed": 2.2}, "range_in_decades": 1.9, "H's_rate_over_D's": 2.2}}, "notes": ["Its prefactor is unusually large, as the modes are much softer at the saddle. The harmonic rate may be too high, or another of its saddles may limit it."]}], "notes": ["It also shifts to and from a neighbouring place, over less than 0.2 eV and with too low a barrier back to count as a hop."]}], "note_on_the_runs": "A run of rough relaxations has up to four, with the time of all and the steps of the longest.", "run_times": ["rough r²SCAN relaxations of a search, in our DFT code, 16 runs (163 atoms): 457 to 1,686 s each on 4 vCPUs (AMD EPYC, Intel Xeon).", "rough r²SCAN bands, with their saddles and descents, in our DFT code, 33 runs (163 atoms): 180 to 7,094 s each on 4 vCPUs (AMD EPYC, Intel Xeon).", "rough r²SCAN bands, with their saddles and descents, in our DFT code, 3 runs (163 atoms): 1,023 to 1,628 s each on 8 vCPUs (AMD EPYC, AMD EPYC 9755, Intel Xeon).", "r²SCAN saddle search and single point, in our DFT code, 4 runs (163 atoms): 390 to 520 s each on 8 vCPUs (AMD EPYC 9755).", "single points in HSE06, DD-PBE0, HISS, with the search for lower states, in our DFT code, 5 runs (163 atoms): 37 to 67 s each on one H100.", "HSE06 saddle search and single point, in our DFT code, 3 runs (163 atoms): 23 to 27 s each on one H100.", "r²SCAN relaxation and single point, in our DFT code, 3 runs (163 atoms): 259 to 399 s each on 8 vCPUs (AMD EPYC 9755).", "single points in HSE06, DD-PBE0, HISS, with the search for lower states, in our DFT code (163 atoms): 1,604 s on 16 vCPUs (AMD EPYC 9755).", "HSE06 relaxation and single point, in our DFT code (163 atoms): 908 s on 16 vCPUs (AMD EPYC 9755).", "the whole cell's rough r²SCAN force constants, by finite differences, in our DFT code, 4 runs (163 atoms): 160 to 172 s each on one H100.", "HSE06 relaxation and single point, in our DFT code, 2 runs (163 atoms): 21 to 40 s each on one H100."]}